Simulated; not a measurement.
{"formula": "Ca5Ge2N6", "space_group": "C2/m", "property": "Bader charges", "method": {"name": "r²SCAN, with Bader's analysis of the density", "program": "our DFT code", "known_error": "In our tests on over 100 crystals, our DFT code's and VASP's mean charges of an element differed by 0.01 e in the median, and by about 0.3 e at most, in perchlorates, where our DFT code's match a calculation with all the electrons."}, "notes": ["Sites are numbered by element in the order of the structure's list, and are given only where an element's atoms differ by 0.05 e or more.", "A Bader charge is not an oxidation state: in a salt it's usually smaller, and in an alloy it also counts how the atoms share the space.", "Our own script averages the atoms' charges, and gives any maximum of the density on a bond between two like atoms of a non-metal or metalloid to those atoms.", "The remaining notes are on the crystal's structure and ground state.", "The gap in r²SCAN is typically 20 to 30% too narrow, by our tests."], "caution": "The crystal's structure or ground state is in some doubt; see the notes after the results.", "values": {"mean_charges_e": {"Ca": 1.48, "Ge": 1.81, "N": -1.84}, "charges_of_unlike_sites_e": {"Ca1": 1.51, "Ca2": 1.44, "Ca3": 1.47, "Ca4": 1.49, "N1": -1.79, "N2": -1.79, "N3": -1.85, "N4": -1.87}, "mean_basin_volumes_Å3": {"Ca": 12.8, "Ge": 9.7, "N": 18.4}}, "structure": {"cell": {"a": 6.337, "b": 10.25, "c": 12.065, "beta": 97.84}, "sites": [["Ca", "4g", 0, 0.1917, 0], ["Ca", "4h", 0, 0.2504, 0.5], ["Ca", "4i", 0.0896, 0, 0.7086], ["Ca", "8j", 0.0562, 0.3251, 0.7608], ["Ge", "4i", 0.3108, 0, 0.4323], ["Ge", "4i", 0.3424, 0, 0.9243], ["N", "4i", 0.3488, 0, 0.0826], ["N", "4i", 0.3923, 0, 0.5936], ["N", "8j", 0.1854, 0.1507, 0.3714], ["N", "8j", 0.2362, 0.1537, 0.86]], "relaxed_in": "r²SCAN", "starting_structure": "a guess, made by putting other elements into another crystal's structure, and relaxing or resizing it with learned potentials"}, "ground_state": {"method": "r²SCAN", "program": "our DFT code", "energy_above_hull_meV_per_atom": 0, "magnetic_order": "none"}, "notes_on_the_results": {"notes": ["The remaining notes are on the crystal's structure and ground state.", "Learned potentials relaxed some other structures of this formula and put them higher, and DFT didn't calculate them, so one may still be lower."]}, "run_times": {"this_property": ["Our DFT code, r²SCAN single point with Bader charges (26 atoms, 108 k-points): 15 s on 16 vCPUs (AMD EPYC)."]}}